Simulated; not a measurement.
{"subject": "Diffusion of S along the coincidence interface of Ru(0001) with N-terminated TiN(111)", "series": ["Solutes and the host's own atoms diffusing along the coincidence interface of Ru(0001) with N-terminated TiN(111), in which the moving element changes", "Diffusion of S along interfaces of Ru (hcp), in which the liner or cap changes"], "method": "Plane-wave PAW r²SCAN, at a cutoff of 510 eV, with no spin–orbit coupling, zero-point energy, tunnelling or entropy. The periodic cell has 187 sites and one defect, 10.8 Å from its images. Its size is fixed, as are the atoms at its second interface, 12.3 Å away through the Ru and 8.9 Å on the other side. The perfect crystal's cell has 96 sites, and meshes that are about as dense. A learned potential proposed the defect's forms and the hops between them, some of several atoms at once, from 4.5 Å into the Ru, where heights are negative, to 1.0 Å beyond the interface. The guest wasn't tried on the sites of the TiN or inside that, where it may lie lower. An optimiser of ours then relaxed on r²SCAN's forces the forms that might be lowest, and the forms and saddles of the lowest routes, aiming at 0.03 eV/Å, on 4 k-points and with a Gaussian smearing of 0.25 eV. Those runs had no spin. Hops in which atoms pass from site to site in a ring round the cell were left out. Each relaxed hop was traced from end to end, in steps that move no atom by more than about 1 Å, so a short one may have no points but its ends and its top. No frequencies were calculated. Each energy is a single point on 27 k-points, with a search for lower electronic states, extrapolated from a smearing of 0.15 eV. There the program solves a few k-points and interpolates to the rest, and the search's trials take a coarser mesh. The other methods are such single points on r²SCAN's deciding structures, on 27 k-points, scaled to their own volume of Ru: PBEsol (480 eV, lengths × 0.9954) and RPBE (480 eV, lengths × 1.0116). Lengths, charges and moments are r²SCAN's. A route is a chain of hops that carries S on without end, at least partly along the named direction, and its migration barrier is its highest point over that defect's lowest form. A guest and its vacancy or extra atom travel together, within about half the cell's width, so routes on which they part are left out. Each activation energy counts from the lowest state in its own cell, so where the interface binds the mover it can have a higher one than the crystal and still carry more. An activation energy adds the cost of forming that defect from the lowest state of S in the same cell, with the host's atoms taken from or given to the perfect crystal.", "known_errors": "In random cases without a gap, a second search, twice as hard and on another potential, changed the easiest direction's value by 0.03 eV on average (2% of the mean value), and by over 0.1 eV in 4 of 32, and the other direction's by 0.02 eV on average (1% of the mean value), and by over 0.1 eV in 3 of 32. In tests, mostly of metals' grain boundaries, a new search in a cell of about twice the area changed the easiest direction's value by 0.15 eV on average (8% of the mean value), and by over 0.1 eV in 7 of 12, and the other direction's by 0.13 eV on average (6% of the mean value), and by over 0.1 eV in 3 of 11. One ordered boundary or interface at 0 K isn't a real one, which is more disordered and has many routes.", "lab_check": "This sort missed its lab check, of activation energies along wires' interfaces. Differences between liners or caps were off by 0.39 eV, or 128% of their measured size. Real liners and caps are often amorphous, and ours are crystals.", "clean_interface": {"method": "r²SCAN", "surface_cells_of_wire_and_partner": [16, 13], "angle_between_their_shortest_lattice_vectors_deg": 13.9, "wire_strain_percent": 0, "partner_principal_strains_percent": [0.3, 0.3], "wire_thickness_A": 12.3, "partner_thickness_A": 8.9, "wire_atoms_in_a_full_layer": 16, "wire_atoms_added_at_the_interface": 0, "wires_outer_layers": [{"atoms": 16, "spacing_from_the_partners_first_layer_A": 1.81}], "pairs_across_the_interface": {"Ru-N": {"shortest_A": 2.0, "within_2.6_A": {"pairs_per_nm2": 23.7, "mean_A": 2.21}}, "Ru-Ti": {"shortest_A": 2.84, "within_3.67_A": {"pairs_per_nm2": 36.5, "mean_A": 3.27}}}, "work_of_separation_J_m2": 2.63, "work_of_parting_one_layer_within_the_wire_J_m2": 5.77, "found_by": "learned potentials' searches over translations and the number of the wire's atoms, with the lowest forms relaxed in r²SCAN. The orientation and termination were chosen, and the interface was kept sharp."}, "in_the_perfect_crystal": [{"defect": "S on a site", "searched": {"PET-MAD": {"starts": 5, "forms": 1}, "r²SCAN": {"forms": 1}}, "forms": [{"form": "A", "S": {"neighbours_A": {"Ru": [2.36, 2.36, 2.52, 2.52, 2.56, 2.56, 2.81, 2.81, 2.95]}, "next_atom_beyond_those_A": 2.99, "Voronoi_volume_A3": 13.7, "from_the_nearest_Ru_site_A": 0.48, "Bader_charge_e": -0.56}, "over_the_lowest_form_eV": {"r²SCAN": 0.0}}], "lowest_form_over_the_lowest_state_of_S_here_eV": {"r²SCAN": 0.0, "PBEsol": 0.0, "RPBE": 0.0}}, {"defect": "S in place of Ru, with one Ru vacancy", "searched": {"PET-MAD": {"starts": 40, "forms": 14, "paths": 136}, "r²SCAN": {"forms": 2, "paths": 1, "further_tops_looked_at": 6}}, "forms": [{"form": "A", "S": {"neighbours_A": {"Ru": [2.31, 2.31, 2.31, 2.31]}, "next_atom_beyond_those_A": 3.04, "Voronoi_volume_A3": 16.5, "from_the_nearest_Ru_site_A": 1.32, "Bader_charge_e": -0.5}, "emptiest_Ru_site_before_it_was_emptied": {"neighbours_A": {"Ru": [2.64, 2.64, 2.64, 2.64, 2.64, 2.64, 2.7, 2.7, 2.7, 2.7, 2.7, 2.7]}, "next_atom_beyond_those_A": 3.78, "Voronoi_volume_A3": 13.5}, "nearest_atom_to_that_site_now_A": 1.32, "S_to_that_A": 1.32, "over_the_lowest_form_eV": {"r²SCAN": 0.0}}, {"form": "B", "S": {"neighbours_A": {"Ru": [2.24, 2.27, 2.27, 2.59, 2.89, 2.89, 2.9, 2.9]}, "next_atom_beyond_those_A": 3.5, "Voronoi_volume_A3": 16.3, "from_the_nearest_Ru_site_A": 1.36, "Bader_charge_e": -0.49}, "emptiest_Ru_site_before_it_was_emptied": {"neighbours_A": {"Ru": [2.64, 2.64, 2.64, 2.64, 2.64, 2.64, 2.7, 2.7, 2.7, 2.7, 2.7, 2.7]}, "next_atom_beyond_those_A": 3.78, "Voronoi_volume_A3": 13.5}, "nearest_atom_to_that_site_now_A": 1.36, "S_to_that_A": 1.36, "over_the_lowest_form_eV": {"r²SCAN": 0.03}}], "lowest_form_over_the_lowest_state_of_S_here_eV": {"r²SCAN": 1.75, "PBEsol": 2.05, "RPBE": 1.69}, "main_hops": [{"hop": 1, "between_forms": ["A", "B"], "atoms_that_move_A": [["Ru", 2.58], ["S", 1.38]], "S_at_the_top": {"neighbours_A": {"Ru": [2.24, 2.34, 2.37, 2.37, 2.38]}, "next_atom_beyond_those_A": 2.7, "Voronoi_volume_A3": 12.3, "Bader_charge_e": -0.58}, "top_over_its_two_ends_eV": {"r²SCAN": [1.63, 1.6]}, "top_over_the_lowest_form_eV": {"r²SCAN": 1.63}}], "lowest_route_in_any_direction": {"hops_in_a_repeat": 4, "repeat_A": 4.26, "highest_hop": 1, "migration_barrier_eV": {"r²SCAN": 1.63, "PBEsol": 1.6, "RPBE": 1.5}}}, {"defect": "S as an interstitial, or on a site beside an interstitial Ru atom", "searched": {"PET-MAD": {"starts": 57, "forms": 5, "paths": 52}, "r²SCAN": {"forms": 2, "paths": 1}}, "forms": [{"form": "A", "S": {"neighbours_A": {"Ru": [2.12, 2.12, 2.12, 2.13, 2.13, 2.13]}, "next_atom_beyond_those_A": 3.34, "Voronoi_volume_A3": 9.6, "from_the_nearest_Ru_site_A": 1.89, "Bader_charge_e": -0.52}, "over_the_lowest_form_eV": {"r²SCAN": 0.0}}, {"form": "B", "S": {"neighbours_A": {"Ru": [2.03, 2.06, 2.07, 2.07]}, "next_atom_beyond_those_A": 2.79, "Voronoi_volume_A3": 11.5, "from_the_nearest_Ru_site_A": 1.49, "Bader_charge_e": -0.34}, "over_the_lowest_form_eV": {"r²SCAN": 0.59}}], "lowest_form_over_the_lowest_state_of_S_here_eV": {"r²SCAN": 2.09, "PBEsol": 2.24, "RPBE": 1.9}, "main_hops": [{"hop": 1, "between_forms": ["A", "B"], "atoms_that_move_A": [["S", 1.62]], "S_at_the_top": {"neighbours_A": {"Ru": [2.02, 2.02, 2.03]}, "next_atom_beyond_those_A": 2.31, "Voronoi_volume_A3": 10.7, "Bader_charge_e": -0.45}, "top_over_its_two_ends_eV": {"r²SCAN": [0.9, 0.31]}, "top_over_the_lowest_form_eV": {"r²SCAN": 0.9}}], "lowest_route_in_any_direction": {"hops_in_a_repeat": 2, "repeat_A": 2.7, "highest_hop": 1, "migration_barrier_eV": {"r²SCAN": 0.9, "PBEsol": 0.99, "RPBE": 0.85}}}], "at_the_interface": [{"defect": "S on a site", "searched": {"PET-MAD": {"starts": 28, "forms": 12}, "r²SCAN": {"forms": 2}}, "forms": [{"form": "A", "S": {"height_A": -1.42, "neighbours_A": {"Ru": [2.25, 2.28, 2.28]}, "next_atom_beyond_those_A": 2.69, "Voronoi_volume_A3": 13.4, "from_the_nearest_Ru_site_A": 0.63, "Bader_charge_e": -0.44}, "over_the_lowest_form_eV": {"r²SCAN": 0.0}}], "lowest_form_over_the_lowest_state_of_S_here_eV": {"r²SCAN": 0.0, "PBEsol": 0.0, "RPBE": 0.0}}, {"defect": "S in place of Ru, with one Ru vacancy", "searched": {"PET-MAD": {"starts": 288, "forms": 261, "paths": 191}, "r²SCAN": {"forms": 12, "paths": 13}}, "forms": [{"form": "A", "S": {"height_A": -1.4, "neighbours_A": {"Ru": [2.23, 2.3, 2.33]}, "next_atom_beyond_those_A": 2.62, "Voronoi_volume_A3": 14.3, "from_the_nearest_Ru_site_A": 0.62, "Bader_charge_e": -0.45}, "emptiest_Ru_site_before_it_was_emptied": {"height_A": -0.82, "neighbours_A": {"N": [2.2, 2.25]}, "next_atom_beyond_those_A": 2.6, "Voronoi_volume_A3": 12.6}, "nearest_atom_to_that_site_now_A": 2.32, "S_to_that_A": 2.81, "over_the_lowest_form_eV": {"r²SCAN": 0.0}}, {"form": "B", "S": {"height_A": -1.41, "neighbours_A": {"Ru": [2.24, 2.27, 2.32]}, "next_atom_beyond_those_A": 2.62, "Voronoi_volume_A3": 14.4, "from_the_nearest_Ru_site_A": 0.64, "Bader_charge_e": -0.45}, "emptiest_Ru_site_before_it_was_emptied": {"height_A": -0.82, "neighbours_A": {"N": [2.2, 2.25]}, "next_atom_beyond_those_A": 2.6, "Voronoi_volume_A3": 12.6}, "nearest_atom_to_that_site_now_A": 2.26, "S_to_that_A": 2.63, "over_the_lowest_form_eV": {"r²SCAN": 0.04}}, {"form": "C", "S": {"height_A": -1.38, "neighbours_A": {"Ru": [2.28, 2.29, 2.32]}, "next_atom_beyond_those_A": 2.61, "Voronoi_volume_A3": 14.1, "from_the_nearest_Ru_site_A": 0.47, "Bader_charge_e": -0.47}, "emptiest_Ru_site_before_it_was_emptied": {"height_A": -0.88, "neighbours_A": {"N": [2.43, 2.43, 2.43], "Ru": [2.6, 2.6, 2.6, 2.66, 2.66, 2.66, 2.74, 2.74, 2.74], "Ti": [2.84]}, "next_atom_beyond_those_A": 3.78, "Voronoi_volume_A3": 12.4}, "nearest_atom_to_that_site_now_A": 2.44, "S_to_that_A": 2.79, "over_the_lowest_form_eV": {"r²SCAN": 0.5}}, {"form": "D", "S": {"height_A": -1.41, "neighbours_A": {"Ru": [2.26, 2.3, 2.31]}, "next_atom_beyond_those_A": 2.56, "Voronoi_volume_A3": 14.1, "from_the_nearest_Ru_site_A": 0.54, "Bader_charge_e": -0.46}, "emptiest_Ru_site_before_it_was_emptied": {"height_A": -0.91, "neighbours_A": {"N": [2.09]}, "next_atom_beyond_those_A": 2.56, "Voronoi_volume_A3": 12.6}, "nearest_atom_to_that_site_now_A": 2.12, "S_to_that_A": 2.7, "over_the_lowest_form_eV": {"r²SCAN": 0.58}}, {"form": "E", "S": {"height_A": -1.4, "neighbours_A": {"Ru": [2.25, 2.3, 2.31]}, "next_atom_beyond_those_A": 2.62, "Voronoi_volume_A3": 14.1, "from_the_nearest_Ru_site_A": 0.55, "Bader_charge_e": -0.46}, "emptiest_Ru_site_before_it_was_emptied": {"height_A": -0.93, "neighbours_A": {"N": [2.1]}, "next_atom_beyond_those_A": 2.55, "Voronoi_volume_A3": 12.7}, "nearest_atom_to_that_site_now_A": 2.21, "S_to_that_A": 2.59, "over_the_lowest_form_eV": {"r²SCAN": 0.63}}, {"form": "F", "S": {"height_A": -1.43, "neighbours_A": {"Ru": [2.24, 2.24, 2.28, 2.38, 2.41]}, "next_atom_beyond_those_A": 2.75, "Voronoi_volume_A3": 12.5, "from_the_nearest_Ru_site_A": 0.59, "Bader_charge_e": -0.54}, "emptiest_Ru_site_before_it_was_emptied": {"height_A": -0.93, "neighbours_A": {"N": [2.1]}, "next_atom_beyond_those_A": 2.55, "Voronoi_volume_A3": 12.7}, "nearest_atom_to_that_site_now_A": 2.02, "S_to_that_A": 2.88, "host_atoms_well_off_their_sites": 1, "over_the_lowest_form_eV": {"r²SCAN": 1.13}}], "lowest_form_over_the_lowest_state_of_S_here_eV": {"r²SCAN": 0.58, "PBEsol": 0.93, "RPBE": 0.47}, "main_hops": [{"hop": 1, "between_forms": ["C", "E"], "atoms_that_move_A": [["S", 2.63]], "S_at_the_top": {"height_A": -1.28, "neighbours_A": {"Ru": [2.2, 2.25, 2.38, 2.54, 2.77], "N": [2.41]}, "next_atom_beyond_those_A": 3.23, "Voronoi_volume_A3": 15.8, "Bader_charge_e": -0.41}, "top_over_its_two_ends_eV": {"r²SCAN": [0.69, 0.55]}, "top_over_the_lowest_form_eV": {"r²SCAN": 1.18}}, {"hop": 2, "between_forms": ["one that isn't listed", "one that isn't listed"], "atoms_that_move_A": [["Ru", 2.54]], "Ru_at_the_top": {"height_A": -0.91, "neighbours_A": {"N": [1.93], "S": [2.25], "Ru": [2.43]}, "next_atom_beyond_those_A": 2.72, "Voronoi_volume_A3": 15.9, "Bader_charge_e": 0.46, "moment_muB": 0.77}, "top_over_the_lowest_form_eV": {"r²SCAN": 1.74}}, {"hop": 3, "between_forms": ["D", "E"], "atoms_that_move_A": [["Ru", 2.71]], "Ru_at_the_top": {"height_A": -0.91, "neighbours_A": {"N": [1.96], "S": [2.21]}, "next_atom_beyond_those_A": 2.5, "Voronoi_volume_A3": 15.7, "Bader_charge_e": 0.41}, "top_over_its_two_ends_eV": {"r²SCAN": [1.18, 1.13]}, "top_over_the_lowest_form_eV": {"r²SCAN": 1.77}}, {"hop": 4, "between_forms": ["one that isn't listed", "one that isn't listed"], "atoms_that_move_A": [["Ru", 1.87]], "Ru_at_the_top": {"height_A": -0.5, "neighbours_A": {"N": [2.0, 2.08], "S": [2.27]}, "next_atom_beyond_those_A": 2.62, "Voronoi_volume_A3": 14.7, "Bader_charge_e": 0.64, "moment_muB": 0.63}, "top_over_the_lowest_form_eV": {"r²SCAN": 1.82}}, {"hop": 5, "between_forms": ["D", "F"], "atoms_that_move_A": [["Ru", 1.99]], "Ru_at_the_top": {"height_A": -0.53, "neighbours_A": {"N": [2.01, 2.04]}, "next_atom_beyond_those_A": 2.31, "Voronoi_volume_A3": 14.7, "Bader_charge_e": 0.62}, "top_over_its_two_ends_eV": {"r²SCAN": [1.25, 0.7]}, "top_over_the_lowest_form_eV": {"r²SCAN": 1.83}}], "lowest_route_along_[2-1-10]": {"hops_in_a_repeat": 21, "repeat_A": {"[2-1-10]": 5.41, "[01-10]": 9.37}, "highest_hop": 5, "migration_barrier_eV": {"r²SCAN": 1.83, "PBEsol": 1.97, "RPBE": 1.8}}, "lowest_route_along_[01-10]": {"hops_in_a_repeat": 21, "repeat_A": {"[2-1-10]": 5.41, "[01-10]": 9.37}, "highest_hop": 5, "migration_barrier_eV": {"r²SCAN": 1.83, "PBEsol": 1.97, "RPBE": 1.8}}}, {"defect": "S as an interstitial, or on a site beside an interstitial Ru atom", "not_calculated": "The learned potential put this defect's forms, and any routes that it found, over 1 eV above another's."}], "result": {"in the perfect crystal": {"carried_in_r²SCAN_by": "S as an interstitial, or on a site beside an interstitial Ru atom", "activation_energy_eV": {"r²SCAN": 2.99, "PBEsol": 3.23, "RPBE": 2.76}}, "along [2-1-10]": {"carried_in_r²SCAN_by": "S in place of Ru, with one Ru vacancy", "activation_energy_eV": {"r²SCAN": 2.42, "PBEsol": 2.89, "RPBE": 2.27}}, "along [01-10]": {"carried_in_r²SCAN_by": "S in place of Ru, with one Ru vacancy", "activation_energy_eV": {"r²SCAN": 2.42, "PBEsol": 2.89, "RPBE": 2.27}}, "segregation_energy_eV_negative_if_bound": {"r²SCAN": -1.88, "PBEsol": -1.71, "RPBE": -1.83}, "easiest_top_over_the_lowest_state_in_the_perfect_crystal_eV": {"r²SCAN": 0.54, "PBEsol": 1.18, "RPBE": 0.44}, "easiest_direction_less_the_perfect_crystal_eV": {"r²SCAN": -0.57, "PBEsol": -0.34, "RPBE": -0.49}, "agreement": "The methods agree on the sign. In r²SCAN, PBEsol and RPBE the activation energy is lower along the interface. They span 0.23 eV, or 40% of the largest.", "with_the_segregation_energy_counted": {"about": "That difference plus the segregation energy is the change in the activation energy of the flux of S, while it's dilute and in equilibrium with the perfect crystal. A strongly bound one soon fills its sites, and then gains less.", "easiest_direction_less_the_perfect_crystal_eV": {"r²SCAN": -2.45, "PBEsol": -2.05, "RPBE": -2.32}, "agreement": "The methods agree on the sign. In r²SCAN, PBEsol and RPBE that flux has a lower activation energy along the interface. They span 0.40 eV, or 16% of the largest."}, "log10_rates": {"about": "The common logarithm of (kT/h) exp(−E/kT), per second, with that activation energy as E. The prefactor is assumed, and entropies and correlation are left out, so it may be off by a few powers of ten.", "at_100_C": {"easiest direction": {"r²SCAN": -19.8, "PBEsol": -26.1, "RPBE": -17.8, "spread": 8.3}, "perfect crystal": {"r²SCAN": -27.5, "PBEsol": -30.7, "RPBE": -24.4, "spread": 6.3}}, "at_400_C": {"easiest direction": {"r²SCAN": -5.0, "PBEsol": -8.5, "RPBE": -3.8, "spread": 4.7}, "perfect crystal": {"r²SCAN": -9.2, "PBEsol": -11.0, "RPBE": -7.5, "spread": 3.5}}}}, "structures": {"of": "S in place of Ru, with one Ru vacancy, at the interface, relaxed in r²SCAN", "cell_A": [[10.8172, 0.0, 0.0], [-5.4086, 9.368, 0.0], [0.0, 0.0, 21.232]], "interface_at_z_A": 10.62, "symbols": "Ti Ti Ti Ti Ti Ti Ti Ti Ti Ti Ti Ti Ti N N N N N N N N N N N N N Ru Ru Ru Ru Ru Ru Ru Ru Ru Ru Ru Ru Ru Ru Ru Ru N N N N N N N N N N N N N Ti Ti Ti Ti Ti Ti Ti Ti Ti Ti Ti Ti Ti N N N N N N N N N N N N N Ti Ti Ti Ti Ti Ti Ti Ti Ti Ti Ti Ti Ti N N N N N N N N N N N N N Ru Ru Ru Ru Ru Ru Ru Ru Ru Ru Ru Ru Ru Ru Ru Ru Ru Ru Ru Ru Ru Ru Ru Ru Ru Ru Ru Ru Ru Ru Ru Ru Ru Ru Ru Ru Ru Ru Ru Ru Ru Ru Ru Ru Ru Ru Ru Ru Ru Ru Ru Ru Ru Ru Ru Ru Ru Ru Ru Ru Ru Ru Ru Ru Ru Ru Ru Ru Ru Ru Ru Ru Ru Ru Ru Ru Ru Ru S", "lowest_form_A": [[7.05, 2.64, 17.57], [9.14, 0.45, 17.53], [-0.86, 3.33, 17.61], [5.87, 7.68, 17.61], [1.25, 1.21, 17.66], [2.05, 4.12, 17.53], [-2.89, 5.52, 17.57], [-2.04, 8.42, 17.53], [4.15, 1.97, 17.61], [5.0, 4.84, 17.57], [-0.01, 6.27, 17.53], [0.85, 9.13, 17.53], [2.9, 6.96, 17.53], [8.69, 2.13, 18.5], [5.36, 9.35, 18.65], [0.83, 2.95, 18.65], [-3.27, 7.19, 18.5], [2.96, 0.7, 18.65], [3.74, 3.67, 18.5], [-1.24, 5.04, 18.5], [-0.4, 7.94, 18.65], [5.81, 1.44, 18.5], [6.66, 4.33, 18.43], [1.65, 5.78, 18.65], [2.5, 8.64, 18.65], [4.58, 6.51, 18.5], [-4.25, 8.99, 20.37], [-0.08, 2.08, 20.37], [-1.44, 4.42, 20.41], [-2.9, 6.71, 20.42], [-1.46, 8.97, 20.31], [2.67, 1.92, 20.37], [1.29, 4.35, 20.31], [-0.12, 6.71, 20.39], [1.29, 9.0, 20.39], [5.38, 1.93, 20.41], [3.97, 4.24, 20.42], [2.57, 6.64, 20.39], [3.92, 9.04, 20.31], [8.09, 2.05, 20.42], [6.66, 4.33, 20.43], [5.22, 6.63, 20.41], [-3.33, 7.29, 11.57], [-1.24, 5.12, 11.48], [-0.39, 8.01, 11.44], [0.87, 2.94, 11.63], [1.65, 5.85, 11.46], [2.48, 8.69, 11.54], [2.92, 0.74, 11.61], [3.74, 3.7, 11.46], [4.55, 6.58, 11.51], [10.8, 0.07, 11.64], [5.79, 1.44, 11.52], [6.72, 4.42, 11.51], [8.76, 2.22, 11.59], [6.2, 6.07, 12.44], [8.33, 3.92, 12.51], [-1.67, 6.81, 12.55], [-0.4, 1.76, 12.52], [0.42, 4.64, 12.54], [1.25, 7.49, 12.59], [-3.77, 8.95, 12.52], [2.53, 2.44, 12.51], [3.34, 5.33, 12.53], [4.12, 8.23, 12.54], [4.59, 0.28, 12.59], [5.46, 3.19, 12.42], [7.48, 1.03, 12.52], [-2.9, 5.57, 13.84], [-0.82, 3.4, 13.86], [-0.0, 6.28, 13.83], [1.25, 1.25, 13.89], [2.08, 4.13, 13.84], [2.92, 7.01, 13.83], [-2.08, 8.45, 13.87], [4.16, 1.98, 13.84], [5.0, 4.85, 13.8], [5.83, 7.73, 13.86], [0.83, 9.17, 13.84], [7.07, 2.69, 13.82], [9.15, 0.52, 13.87], [6.65, 4.37, 15.0], [8.74, 2.19, 15.05], [-1.21, 5.08, 15.04], [5.41, 9.4, 15.08], [0.84, 2.92, 15.07], [1.67, 5.82, 15.04], [-3.32, 7.24, 15.05], [2.91, 0.75, 15.08], [3.74, 3.64, 15.03], [4.56, 6.54, 15.03], [-0.4, 7.94, 15.05], [5.81, 1.46, 15.04], [2.47, 8.68, 15.04], [8.33, 3.87, 16.21], [-0.4, 1.71, 16.29], [0.42, 4.59, 16.26], [-3.75, 8.92, 16.29], [2.5, 2.42, 16.28], [3.33, 5.31, 16.23], [-1.66, 6.75, 16.24], [4.58, 0.26, 16.26], [5.41, 3.15, 16.21], [6.24, 6.04, 16.21], [1.25, 7.47, 16.26], [7.49, 0.99, 16.24], [4.16, 8.19, 16.26], [-0.11, 0.42, 1.2], [-1.44, 2.76, 1.24], [-2.82, 5.1, 1.25], [-4.18, 7.45, 1.23], [2.59, 0.4, 1.21], [1.26, 2.75, 1.21], [-0.09, 5.1, 1.22], [-1.46, 7.44, 1.22], [5.29, 0.4, 1.23], [3.95, 2.74, 1.24], [2.6, 5.09, 1.21], [1.25, 7.44, 1.21], [8.01, 0.42, 1.21], [6.66, 2.76, 1.25], [5.31, 5.09, 1.25], [3.94, 7.45, 1.22], [3.95, 8.99, 3.34], [8.01, 1.96, 3.35], [6.65, 4.3, 3.36], [5.29, 6.64, 3.35], [-4.17, 8.98, 3.35], [-0.1, 1.96, 3.35], [-1.46, 4.31, 3.35], [-2.81, 6.64, 3.37], [-1.46, 8.98, 3.35], [2.6, 1.95, 3.36], [1.25, 4.3, 3.34], [-0.11, 6.64, 3.35], [1.25, 8.98, 3.34], [5.31, 1.95, 3.37], [3.95, 4.29, 3.35], [2.6, 6.64, 3.35], [8.0, 0.35, 5.49], [6.65, 2.72, 5.5], [5.28, 5.07, 5.5], [3.95, 7.4, 5.51], [-0.1, 0.37, 5.49], [-1.46, 2.72, 5.49], [-2.8, 5.06, 5.5], [-4.16, 7.41, 5.49], [2.6, 0.38, 5.49], [1.24, 2.72, 5.49], [-0.11, 5.06, 5.52], [-1.46, 7.41, 5.52], [5.31, 0.37, 5.52], [3.95, 2.72, 5.51], [2.6, 5.06, 5.51], [1.25, 7.4, 5.52], [3.96, 8.94, 7.59], [8.04, 1.88, 7.6], [6.64, 4.38, 7.59], [5.31, 6.58, 7.62], [-4.15, 8.94, 7.6], [-0.11, 1.91, 7.6], [-1.47, 4.26, 7.66], [-2.82, 6.59, 7.65], [-1.44, 8.96, 7.64], [2.6, 1.92, 7.6], [1.25, 4.26, 7.62], [-0.1, 6.6, 7.64], [1.24, 8.93, 7.68], [5.27, 1.9, 7.66], [3.97, 4.26, 7.64], [2.61, 6.58, 7.67], [8.07, 0.15, 9.71], [4.03, 7.32, 9.69], [-0.08, 0.29, 9.66], [-1.5, 2.59, 9.69], [-2.76, 5.01, 9.86], [-4.07, 7.4, 9.71], [2.62, 0.41, 9.65], [1.18, 2.7, 9.65], [-0.15, 5.01, 9.69], [-1.41, 7.4, 9.68], [5.3, 0.28, 9.82], [3.85, 2.72, 9.74], [2.52, 5.04, 9.73], [1.25, 7.32, 9.72], [6.73, 2.85, 9.21]], "top_of_the_easiest_route_A": [[7.05, 2.64, 17.57], [9.14, 0.45, 17.53], [-0.86, 3.33, 17.61], [5.87, 7.68, 17.61], [1.25, 1.21, 17.66], [2.05, 4.12, 17.53], [-2.89, 5.52, 17.57], [-2.04, 8.42, 17.53], [4.15, 1.97, 17.61], [5.0, 4.84, 17.57], [-0.01, 6.27, 17.53], [0.85, 9.13, 17.53], [2.9, 6.96, 17.53], [8.69, 2.13, 18.5], [5.36, 9.35, 18.65], [0.83, 2.95, 18.65], [-3.27, 7.19, 18.5], [2.96, 0.7, 18.65], [3.74, 3.67, 18.5], [-1.24, 5.04, 18.5], [-0.4, 7.94, 18.65], [5.81, 1.44, 18.5], [6.66, 4.33, 18.43], [1.65, 5.78, 18.65], [2.5, 8.64, 18.65], [4.58, 6.51, 18.5], [-4.25, 8.99, 20.37], [-0.08, 2.08, 20.37], [-1.44, 4.42, 20.41], [-2.9, 6.71, 20.42], [-1.46, 8.97, 20.31], [2.67, 1.92, 20.37], [1.29, 4.35, 20.31], [-0.12, 6.71, 20.39], [1.29, 9.0, 20.39], [5.38, 1.93, 20.41], [3.97, 4.24, 20.42], [2.57, 6.64, 20.39], [3.92, 9.04, 20.31], [8.09, 2.05, 20.42], [6.66, 4.33, 20.43], [5.22, 6.63, 20.41], [-3.4, 7.21, 11.62], [-1.25, 5.07, 11.49], [-0.45, 7.9, 11.58], [0.85, 2.88, 11.62], [1.6, 5.7, 11.46], [2.47, 8.73, 11.58], [2.89, 0.67, 11.65], [3.72, 3.54, 11.58], [4.5, 6.4, 11.39], [10.77, 0.0, 11.6], [5.82, 1.41, 11.52], [6.66, 4.34, 11.36], [8.77, 2.19, 11.6], [6.15, 6.0, 12.52], [8.32, 3.88, 12.52], [-1.71, 6.74, 12.53], [-0.41, 1.71, 12.53], [0.44, 4.6, 12.55], [1.23, 7.46, 12.54], [-3.81, 8.88, 12.52], [2.48, 2.36, 12.52], [3.3, 5.2, 12.55], [4.1, 8.16, 12.46], [4.57, 0.21, 12.54], [5.41, 3.08, 12.49], [7.51, 1.0, 12.54], [-2.94, 5.52, 13.82], [-0.85, 3.37, 13.86], [-0.01, 6.24, 13.84], [1.23, 1.19, 13.9], [2.06, 4.07, 13.87], [2.9, 6.95, 13.79], [-2.1, 8.4, 13.88], [4.15, 1.92, 13.86], [4.98, 4.79, 13.82], [5.79, 7.67, 13.84], [0.81, 9.12, 13.84], [7.06, 2.66, 13.83], [9.15, 0.47, 13.86], [6.64, 4.32, 15.02], [8.72, 2.15, 15.05], [-1.24, 5.04, 15.05], [5.4, 9.35, 15.07], [0.81, 2.88, 15.09], [1.66, 5.79, 15.05], [-3.34, 7.19, 15.05], [2.9, 0.72, 15.08], [3.73, 3.6, 15.05], [4.54, 6.5, 15.03], [-0.41, 7.9, 15.05], [5.81, 1.42, 15.05], [2.47, 8.63, 15.04], [8.31, 3.84, 16.22], [-0.41, 1.68, 16.29], [0.41, 4.57, 16.26], [-3.76, 8.9, 16.29], [2.48, 2.39, 16.29], [3.32, 5.28, 16.24], [-1.67, 6.73, 16.24], [4.57, 0.24, 16.26], [5.4, 3.12, 16.22], [6.23, 6.01, 16.22], [1.24, 7.45, 16.26], [7.49, 0.96, 16.24], [4.15, 8.17, 16.26], [-0.1, 0.44, 1.21], [-1.43, 2.78, 1.24], [-2.81, 5.12, 1.25], [-4.17, 7.47, 1.24], [2.6, 0.43, 1.21], [1.27, 2.77, 1.21], [-0.08, 5.11, 1.22], [-1.46, 7.46, 1.21], [5.3, 0.42, 1.22], [3.96, 2.76, 1.24], [2.61, 5.11, 1.22], [1.25, 7.46, 1.21], [8.02, 0.44, 1.21], [6.67, 2.78, 1.25], [5.31, 5.11, 1.25], [3.96, 7.47, 1.23], [3.97, 9.03, 3.34], [8.03, 2.01, 3.34], [6.67, 4.35, 3.36], [5.32, 6.67, 3.37], [-4.15, 9.02, 3.38], [-0.08, 2.0, 3.36], [-1.44, 4.35, 3.35], [-2.8, 6.68, 3.35], [-1.45, 9.02, 3.34], [2.62, 1.99, 3.37], [1.27, 4.34, 3.34], [-0.09, 6.68, 3.34], [1.27, 9.03, 3.34], [5.32, 2.0, 3.35], [3.98, 4.34, 3.37], [2.62, 6.68, 3.34], [8.05, 0.45, 5.48], [6.68, 2.8, 5.5], [5.34, 5.14, 5.54], [4.0, 7.48, 5.5], [-0.08, 0.43, 5.5], [-1.44, 2.78, 5.5], [-2.77, 5.13, 5.51], [-4.13, 7.47, 5.52], [2.63, 0.44, 5.51], [1.27, 2.78, 5.51], [-0.08, 5.09, 5.49], [-1.43, 7.48, 5.49], [5.31, 0.47, 5.48], [3.97, 2.81, 5.51], [2.62, 5.12, 5.5], [1.26, 7.48, 5.46], [3.99, 9.01, 7.61], [8.01, 2.0, 7.62], [6.72, 4.37, 7.66], [5.31, 6.72, 7.71], [-4.11, 9.03, 7.62], [-0.1, 1.99, 7.6], [-1.42, 4.33, 7.65], [-2.72, 6.67, 7.64], [-1.41, 9.04, 7.61], [2.63, 2.01, 7.61], [1.32, 4.33, 7.63], [-0.08, 6.62, 7.57], [1.27, 9.11, 7.54], [5.33, 2.06, 7.6], [3.96, 4.44, 7.71], [2.67, 6.67, 7.52], [8.02, 0.23, 9.72], [6.62, 2.85, 9.72], [5.43, 5.23, 9.84], [-0.04, 0.37, 9.65], [-1.5, 2.64, 9.69], [-2.61, 5.11, 9.8], [-3.89, 7.47, 9.7], [2.69, 0.48, 9.68], [1.19, 2.71, 9.66], [-0.05, 5.02, 9.74], [-1.21, 7.54, 9.7], [5.31, 0.65, 9.67], [3.91, 2.88, 9.7], [2.94, 6.27, 10.08], [1.24, 7.57, 9.22]]}, "run_times": ["search for forms and paths on the learned potential PET-MAD, 17 runs (95 to 187 atoms): 2 to 1,034 s each on 8 vCPUs (AMD EPYC, Intel Xeon).", "search for forms and paths on the learned potential PET-MAD, 2 runs (186 to 188 atoms): 3,298 to 4,649 s each on 16 vCPUs (Intel Xeon).", "force constants on the learned potential PET-MAD, from which DFT's optimiser starts, 8 runs (186 to 187 atoms): 101 to 276 s each on 8 vCPUs (AMD EPYC, Intel Xeon).", "r²SCAN relaxations of forms, paths and saddles in the DFT code, 9 runs (186 to 187 atoms): 47 to 189 s each on one H100.", "r²SCAN single point, with a search for lower electronic states, in the DFT code, 12 runs (186 to 187 atoms): 49 to 66 s each on one H100.", "PBEsol stresses of the perfect crystal, for its lattice, in the DFT code (2 atoms): 13 s on 16 vCPUs (AMD EPYC).", "PBEsol single point, with a search for lower electronic states, in the DFT code, 5 runs (186 to 187 atoms): 32 to 34 s each on one H100.", "RPBE stresses of the perfect crystal, for its lattice, in the DFT code (2 atoms): 13 s on 16 vCPUs (AMD EPYC).", "RPBE single point, with a search for lower electronic states, in the DFT code, 5 runs (186 to 187 atoms): 33 to 51 s each on one H100.", "r²SCAN single point, with a search for lower electronic states, in the DFT code (187 atoms): 47 s on one H200.", "PBEsol single point, with a search for lower electronic states, in the DFT code (187 atoms): 29 s on one H200.", "RPBE single point, with a search for lower electronic states, in the DFT code (187 atoms): 29 s on one H200.", "r²SCAN relaxations of forms, paths and saddles in the DFT code, 9 runs (95 to 97 atoms): 242 to 1,230 s each on 8 vCPUs (AMD EPYC 9755, Intel Xeon).", "r²SCAN single point, with a search for lower electronic states, in the DFT code, 8 runs (95 to 97 atoms): 584 to 1,273 s each on 8 vCPUs (AMD EPYC, AMD EPYC 9755).", "PBEsol single point, with a search for lower electronic states, in the DFT code, 7 runs (95 to 97 atoms): 355 to 734 s each on 8 vCPUs (AMD EPYC, AMD EPYC 9755, Intel Xeon).", "RPBE single point, with a search for lower electronic states, in the DFT code, 7 runs (95 to 97 atoms): 338 to 757 s each on 8 vCPUs (AMD EPYC, AMD EPYC 9755, Intel Xeon, Intel Xeon 6975P-C)."]}